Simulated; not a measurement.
{"reaction": "MoCl5 + SiH2Cl2 → Mo(SiHCl2)Cl4 + HCl", "what": "Silylation in the gas: the SiHCl2 of SiH2Cl2 takes the place of Cl on Mo, and that leaves with its H.", "about": "One reaction of two uncharged molecules in the gas. The first is a precursor for atomic layer or chemical vapour deposition, a fragment of one or the product of its earlier exchanges, and the other a co-reactant, etchant, by-product or radical that it may meet. Such reactions run where doses overlap, and are only analogues of those on a surface. The reaction was listed by rule, so the same pair may react faster in another way, and its molecules may never have been made. Each is taken as a monomer, though some, such as BH3 and many of Al's, dimerise. Formulas show which atoms are joined, and no multiple bonds.", "method": {"program": "PySCF 2.15.1, in Gaussian basis sets with density fitting. Elements beyond Kr have scalar-relativistic core potentials, and lighter ones no relativity.", "search": "The learned potential OrbMol-v2 searched each molecule's shapes, conformers and spins. It sought the path from random guesses with the bonds half made, and by drawing the free molecules together, and followed each saddle down on both sides. Isomers of one complex are taken to interconvert freely.", "structures": "The lowest few forms of each molecule and the lowest path's saddles were relaxed in ωB97X-D3(BJ), in def2-TZVP with def2-SVP on C and H. So were that path's intermediates, and the reactants' complex and the deepest one where the potential binds them by over 34 kJ/mol, in one whole spin. That functional also gave the harmonic vibrations (by finite differences), the dipoles, the Mayer bond orders and the Hirshfeld charges, whose free atoms are spherical, spin-restricted Hartree–Fock ones. A structure that is marked as repeated is ωB97X-V's instead, as are its vibrations.", "energies": "Single points on those structures in def2-TZVPD, with no counterpoise correction. ωB97M-V is the main method, and each molecule has the spin that is lowest in it. Open shells are unrestricted, and so is a singlet saddle, pair's complex or molecule with a partly filled d shell, where ωB97X-D3(BJ) finds that lower. Those states were tested for stability only in that functional, from which the others start. The d⁰ molecules of Cr, Ru and Os were tested too, unless a doubt says otherwise, but are taken as open shells only where all four functionals prefer that by 8 kJ/mol or more, since exact exchange favours it. Other singlet molecules are restricted and untested. r²SCAN has no exact exchange, and usually puts barriers too low. Spin–orbit coupling is left out, but for the levels of free O, OH and halogen atoms, which are from separate first-order PBE0 runs in our DFT code.", "CCSD(T)": "On restricted Hartree–Fock orbitals with a frozen core, in def2-TZVPP, plus MP2's change on going to def2-QZVPP. It isn't extrapolated to a complete basis. Transition metals' outer s and p shells, and the d shells of Ga to Br and In to I, are correlated in these valence bases with no counterpoise correction, which overbinds their saddles and complexes (by up to 26 kJ/mol, or 39%, in a few tests in MP2).", "thermal_terms": "Ideal gases at 1 bar, of rigid rotors with unscaled harmonic vibrations, each in one conformer. The entropy of modes under about 100 cm⁻¹ is damped by Grimme's formula. All the methods share these terms.", "rates": "Transition-state theory from the free reactants over each saddle, with Eckart's tunnelling. That is in series with their meeting, as hard spheres 5 Å across, and with the products' parting, by detailed balance with such a meeting (or for a single product, with its falling apart at kT/h). They're forward rates, in the limit of high pressure, with any complex in a steady state. An error of 10 kJ/mol changes one eightfold at 300 °C. The shared entropies' error can be tenfold too, and isn't in the spread."}, "known_errors": ["Against measurements on small molecules, ωB97M-V missed three of our five marks. Its reaction enthalpies are off by 7 kJ/mol on average (8%) in 27 cases with no transition metal, which passed, and by 20 (24%) in 14 with one, which missed. Its 16 rates of abstraction are off threefold on average, which passed. Its 12 other rates are off twentyfold, and their changes between like cases by 106%, which missed. The worst are its only two of transition metals: Ti(NMe2)4 with NH3 is ten million times too slow, for no known reason, and Fe(CO)4 with H2, which changes spin, 20,000 times too fast. Its 20 activation energies are off by 7 kJ/mol (42%), which missed. In that order CCSD(T), which lacks that Ti case, is off by 6%, 16%, elevenfold, eightfold and 21%. Four more cases have no calculated rate. Nearly all the rates are of silanes and germanes, and none is of Mo, W, Ru, Rh or Ir, nor of an exchange between centres, a silylation, an addition to an oxo or a transfer of O.", "In 47 random cases with a rate, most of them small, a separate search from other random starts gave one over ten times higher in 1 (2%), by 300,000 times, and over ten times lower in 2.", "DFT refines only the potential's lowest saddle for a stage, unless that fails. "], "molecules": {"MoCl5": {"spin": "doublet", "reacting_bonds": ["Mo–Cl 2.28 Å, order 1.13"], "charges_e": ["Mo +0.65"], "dipole_D": 1.23, "symmetry_number": 2}, "SiH2Cl2": {"spin": "singlet", "reacting_bonds": ["H–Si 1.47 Å, order 0.94"], "dipole_D": 1.23, "symmetry_number": 2}, "Mo(SiHCl2)Cl4": {"spin": "doublet", "reacting_bonds": ["Mo–Si 2.49 Å, order 0.87"], "charges_e": ["Mo +0.51"], "dipole_D": 2.01, "symmetry_number": 1}, "HCl": {"spin": "singlet", "reacting_bonds": ["H–Cl 1.28 Å, order 0.99"], "dipole_D": 1.26, "symmetry_number": 1}}, "reaction_enthalpy_at_298_K_kJ_mol": {"ωB97M-V": 20.5, "PW6B95-D3(BJ)": 25.0, "PBE0-D3(BJ)": 26.1, "r²SCAN-D4": 49.7, "CCSD(T)": 29.3, "range": "29.2 kJ/mol, 97% of their mean size", "signs": "agree"}, "of_which_zero_point_kJ_mol": -4.6, "reaction_entropy_at_298_K_J_mol_K": -20.0, "ωB97M-V_reaction_free_energy_at_1_bar_kJ_mol": {"100 °C": 28.4, "200 °C": 30.8, "300 °C": 33.1, "400 °C": 35.4}, "paths": [{"whole_spin": "doublet", "tries": 192, "path": "The lowest found. A lower one may exist.", "stages": [{"repeated": "So it was repeated in ωB97X-V, which gave any structure and vibrations here. ", "saddle_between": "the reactants' complex and the products' complex, by descents in DFT", "imaginary_mode_cm-1": "651i", "enthalpy_over_the_free_reactants_at_298_K_kJ_mol": {"ωB97M-V": 90.1, "PW6B95-D3(BJ)": 82.6, "PBE0-D3(BJ)": 74.7, "r²SCAN-D4": 80.7, "range": "15.4 kJ/mol, 19% of their mean size", "signs": "agree"}, "of_which_zero_point_kJ_mol": -5.0, "entropy_at_298_K_J_mol_K": -174.0, "parting": ["Mo–Cl 2.63 Å, order 0.63", "H–Si 1.76 Å, order 0.26"], "forming": ["Mo–Si 2.85 Å, order 0.56", "H–Cl 1.58 Å, order 0.38"], "other_bonds_between_the_two": ["Mo–H 1.91 Å, order 0.22"], "charge_on_the_first_reactants_atoms_e": -0.11, "spin_on_them": 1.05, "structure_Å": "Mo 0.00 0.00 0.00; Cl -0.57 0.98 -1.96; Cl -0.86 1.22 1.63; Cl -2.40 -1.04 0.25; Cl 2.00 1.03 -0.04; Cl 0.97 -1.84 0.95; Cl 1.71 -1.75 -2.49; Si -0.14 -2.20 -1.82; H -0.20 -3.51 -1.16; H -1.18 -1.33 -0.70; Cl -1.48 -2.13 -3.33"}]}], "rates": {"°C": [100, 200, 300, 400], "log10_rate_constant_cm3_per_molecule_and_s": {"ωB97M-V": [-28.1, -25.3, -23.5, -22.2], "PW6B95-D3(BJ)": [-27.0, -24.5, -22.8, -21.6], "PBE0-D3(BJ)": [-25.9, -23.6, -22.1, -21.0], "r²SCAN-D4": [-26.8, -24.3, -22.6, -21.5], "range": [2.2, 1.7, 1.4, 1.2]}, "ωB97M-V_log10_chance_per_collision": [-18.5, -15.8, -14.0, -12.7], "ωB97M-V_limited_at_300_°C_by": "a saddle", "ωB97M-V_tunnelling_factor_at_the_highest_saddle": [1.3, 1.2, 1.1, 1.1]}, "notes_on_the_results": {"doubts": ["In the product an atom bridges the metal and a Si (Si–Cl 2.07 Å, order 1.03), which its formula doesn't show."]}, "run_times": ["search over shapes, conformers and spins, with the learned potential OrbMol-v2, 4 runs (2 to 9 atoms): 10 to 34 s each on 4 vCPUs (AMD EPYC, Intel Xeon).", "ωB97X-D3(BJ) relaxations and vibrations, and single points in four functionals, in PySCF, 2 runs (6 to 9 atoms): 1,569 to 1,621 s each on 16 vCPUs (AMD EPYC, Intel Xeon).", "ωB97X-D3(BJ) relaxations and vibrations, and single points in four functionals, in PySCF, 2 runs (2 to 5 atoms): 8 to 66 s each on 4 vCPUs (AMD EPYC).", "search for a reaction's path, with the learned potential OrbMol-v2, 2 runs (11 atoms): 234 to 488 s each on 16 vCPUs (AMD EPYC).", "ωB97X-D3(BJ) saddle search and vibrations, and single points in four functionals, in PySCF (11 atoms): 7,409 s on 16 vCPUs (AMD EPYC).", "ωB97X-V saddle search and vibrations, and single points in four functionals, in PySCF (11 atoms): 7,498 s on 32 vCPUs (Intel Xeon).", "CCSD(T) in a triple-zeta basis, and MP2 in that and a quadruple-zeta one, in PySCF (6 atoms): 2,445 s on 16 vCPUs (AMD EPYC).", "CCSD(T) in a triple-zeta basis, and MP2 in that and a quadruple-zeta one, in PySCF, 2 runs (2 to 5 atoms): 4 to 63 s each on 4 vCPUs (AMD EPYC).", "CCSD(T) in a triple-zeta basis, and MP2 in that and a quadruple-zeta one, in PySCF (9 atoms): 12,967 s on 32 vCPUs (AMD EPYC)."]}